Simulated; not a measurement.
{"material": "amorphous Si₇₃Y₂₇ oxide", "family": "silicate, aluminate and oxynitride glasses", "design": {"Al": 0, "Mg": 0, "Sr": 0, "La": 0, "Y": 27, "Sc": 0, "Ta": 0, "Ti": 0, "nitrogen": 0}, "nominal_atomic_percent": {"Si": 25.48, "Y": 9.42, "O": 65.1}, "method": "One small cell of this glass, which a learned potential quenched from the melt. r²SCAN in the DFT code relaxed the atoms without spin, in a cell whose volume the potential had set, and HSE06 was run on the result. A gap lies between a cell's highest filled and lowest empty levels at Γ, so tail and defect states count. The formation energy is from the elements' crystals and O₂ and N₂ molecules, with no correction. The quench is many orders of magnitude faster than any real melt's, and the glass has no hydrogen or pores, so a deposited film may be denser or lighter. This composition may crystallise or unmix when it is really melted.", "check_against_measurements": "None of these values has been checked against measurements.", "atoms_in_the_cell": {"O": 54, "Si": 21, "Y": 8}, "shows_crystalline_order": false, "formation_energy_ev_per_atom": -3.135, "r2scan_gap_ev": 4.578, "hse06_gap_ev": 5.688, "relaxation": {"converged": true, "steps": 7, "energy_change_ev": -0.125, "largest_force_left_ev_per_angstrom": 0.031}, "structure_from_the_learned_potential": {"cubic_cell_side_angstrom": 10.63, "positions_angstrom": {"O": [[1.895, 3.094, 6.211], [7.008, 7.836, 9.768], [0.695, 9.438, 9.229], [3.417, 9.44, 8.798], [10.361, 4.373, 9.463], [7.405, 6.283, 2.552], [9.95, 7.06, 9.236], [7.422, 3.845, 5.788], [2.411, 5.325, 0.434], [5.325, 0.153, 7.517], [6.563, 1.505, 2.754], [9.208, 9.051, 0.107], [7.601, 2.057, 0.449], [10.529, 2.267, 4.657], [4.572, 5.197, 1.897], [9.8, 10.326, 4.531], [6.244, 2.498, 8.95], [3.583, 0.361, 2.046], [10.454, 7.51, 4.281], [2.566, 9.383, 3.835], [3.612, 7.613, 1.012], [0.937, 7.676, 0.561], [3.549, 2.818, 8.423], [7.877, 0.976, 6.802], [8.494, 5.568, 0.352], [5.535, 7.739, 3.296], [4.787, 4.514, 10.036], [2.392, 0.649, 10.403], [9.186, 1.393, 2.519], [10.014, 1.768, 8.192], [9.984, 5.66, 2.49], [3.124, 1.274, 4.392], [8.957, 8.624, 6.355], [0.851, 4.884, 4.456], [2.731, 7.258, 5.316], [1.004, 0.657, 2.84], [6.702, 9.163, 1.262], [8.102, 8.493, 3.802], [7.264, 10.56, 9.661], [5.084, 0.986, 0.08], [1.772, 0.732, 7.881], [0.994, 9.309, 6.054], [5.405, 8.071, 7.511], [3.372, 2.857, 0.945], [8.159, 5.354, 8.379], [5.458, 4.424, 7.436], [10.263, 4.013, 6.658], [4.822, 4.457, 4.881], [6.934, 6.644, 5.311], [8.113, 3.767, 2.312], [3.552, 9.62, 6.22], [1.838, 6.512, 2.721], [5.522, 2.155, 6.065], [6.183, 10.377, 5.075]], "Si": [[4.489, 9.346, 7.54], [4.944, 3.555, 8.706], [2.093, 10.341, 9.093], [7.017, 7.265, 3.859], [6.383, 0.714, 6.317], [3.602, 1.267, 0.668], [6.554, 1.334, 10.089], [2.507, 0.291, 3.325], [0.443, 6.182, 3.56], [3.774, 4.434, 0.719], [7.825, 2.181, 2.07], [2.352, 8.805, 5.39], [10.518, 8.297, 10.127], [5.846, 3.815, 5.908], [8.541, 5.255, 1.938], [9.292, 5.556, 9.532], [10.26, 1.016, 3.637], [0.562, 3.592, 5.428], [2.221, 6.834, 1.111], [7.574, 9.171, 10.504], [9.413, 8.694, 4.788]], "Y": [[5.74, 10.209, 3.022], [10.093, 10.563, 7.073], [8.451, 3.183, 7.549], [3.958, 6.141, 3.978], [3.363, 1.479, 6.458], [5.705, 7.088, 0.943], [7.35, 7.208, 7.398], [1.07, 3.054, 8.352]]}}, "structure_relaxed_by_dft": {"cubic_cell_side_angstrom": 10.63, "positions_angstrom": {"O": [[1.87, 3.096, 6.228], [7.029, 7.882, 9.76], [0.732, 9.415, 9.266], [3.429, 9.438, 8.795], [10.335, 4.39, 9.478], [7.393, 6.274, 2.546], [9.953, 7.073, 9.272], [7.443, 3.81, 5.72], [2.439, 5.342, 0.415], [5.339, 0.128, 7.502], [6.544, 1.552, 2.803], [9.228, 9.081, 0.126], [7.589, 2.083, 0.492], [10.532, 2.219, 4.685], [4.595, 5.214, 1.875], [9.769, 10.311, 4.516], [6.28, 2.476, 8.962], [3.562, 0.395, 2.048], [10.487, 7.484, 4.302], [2.592, 9.382, 3.819], [3.607, 7.641, 1.028], [0.94, 7.664, 0.604], [3.585, 2.782, 8.424], [7.881, 0.981, 6.796], [8.47, 5.569, 0.352], [5.556, 7.756, 3.269], [4.81, 4.499, 10.02], [2.411, 0.663, 10.378], [9.158, 1.395, 2.536], [10.005, 1.781, 8.169], [9.988, 5.673, 2.476], [3.044, 1.292, 4.382], [8.941, 8.608, 6.35], [0.817, 4.846, 4.45], [2.762, 7.264, 5.319], [0.973, 0.622, 2.82], [6.724, 9.201, 1.278], [8.141, 8.454, 3.802], [7.281, 10.585, 9.696], [5.093, 1.006, 0.123], [1.746, 0.703, 7.866], [0.975, 9.315, 6.005], [5.358, 8.045, 7.482], [3.362, 2.876, 0.925], [8.151, 5.398, 8.377], [5.532, 4.364, 7.425], [10.243, 4.019, 6.667], [4.805, 4.426, 4.895], [6.88, 6.632, 5.279], [8.122, 3.779, 2.357], [3.522, 9.65, 6.22], [1.856, 6.473, 2.733], [5.52, 2.122, 6.035], [6.199, 10.336, 5.069]], "Si": [[4.48, 9.34, 7.52], [4.976, 3.527, 8.695], [2.107, 10.337, 9.08], [7.028, 7.267, 3.844], [6.387, 0.695, 6.302], [3.598, 1.286, 0.664], [6.558, 1.346, 10.129], [2.479, 0.29, 3.316], [0.448, 6.156, 3.563], [3.8, 4.447, 0.703], [7.809, 2.206, 2.107], [2.354, 8.806, 5.376], [10.531, 8.297, 10.165], [5.872, 3.776, 5.873], [8.536, 5.262, 1.935], [9.276, 5.577, 9.532], [10.248, 0.999, 3.632], [0.536, 3.568, 5.442], [2.236, 6.828, 1.132], [7.59, 9.192, 10.524], [9.441, 8.676, 4.796]], "Y": [[5.722, 10.256, 3.033], [10.087, 10.598, 7.044], [8.411, 3.206, 7.547], [4.01, 6.139, 4.004], [3.353, 1.49, 6.449], [5.706, 7.125, 0.948], [7.321, 7.21, 7.346], [1.029, 3.076, 8.367]]}}, "run_times": ["a learned potential's quench at 7 K/ps in LAMMPS, 4 melts to a run, 4 runs (401 atoms): 3,429 to 5,124 s each on 4 vCPUs (AMD EPYC).", "a learned potential's quench of 6 small cells in LAMMPS (80 atoms): 300 s on 4 vCPUs (AMD EPYC).", "r²SCAN relaxation, 6 runs (78 to 83 atoms): 43 to 72 s each on 16 vCPUs (AMD EPYC, Intel Xeon).", "r²SCAN single point, 6 runs (78 to 83 atoms): 6 to 10 s each on 16 vCPUs (AMD EPYC, Intel Xeon).", "HSE06 single point, 6 runs (78 to 83 atoms): 12 to 21 s each on 16 vCPUs (AMD EPYC)."]}